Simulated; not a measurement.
{"series": "Wet etching by F⁻, with 3 further water molecules: Si(OH)₃ bound to N", "what_changes": "the group that leaves", "about": "These values are gathered from the members' own records, and the series may have further members that aren't given here. A pair of members is compared in the methods that have both. The methods disagree on it if two put it in opposite orders, each by more than any stated margin, and it's otherwise too close to tell if one is within that margin. Signs are counted likewise. A percentage is null where the mean size is within the margin. Agreement between methods doesn't show that they're right.", "quantities": [{"quantity": "the free-energy barrier at 25 °C, in kJ/mol, as the largest rise from the separate reactants, their complex or an intermediate", "methods_and_checks": ["Each cluster is a free molecule, whose name gives the bond that breaks after a dash, or as atoms 1 and 2 of its SMILES, and one step's rate isn't a film's etch rate. The functionals' values are def2-TZVPD single points by PySCF 2.15.1, in SMD water unless another continuum is named, on B3LYP-D4's structures, which a learned potential proposed, and with B3LYP-D4's vibrations. Any CCSD(T) is Psi4 1.11's DLPNO, with MP2's correction to the basis limit and ωB97M-V's solvation. The separate reactants are the cluster alone, and the etchant with its waters, each at 1 mol/L but for water, which is pure. Every method's barrier is along the path whose top is the lowest found by ωB97M-V, though it may start from a minimum beside that path, and every method's highest free energy is on that same path, which needn't be the lowest by the other methods. These calculations missed their check against measurements. ωB97M-V's barriers are 13 kJ/mol (17%) off on average for molecules in water, and order 49 of 53 clearly different pairs rightly, but its differences are about as far off as the measured ones are large. Against films' etch rates it's 27 kJ/mol (30%) off for Si, Ge and their compounds, and 44 (54%) too low for metals' oxides. It orders only 24 of 35 clear pairs of films rightly, and wrongly makes nitride faster than silica in dilute HF, and Ge slower than Si in H₂O₂."], "members": [{"member": "Si(OH)₃–NH₂", "note": "Associative.", "ωB97M-V": 46.0, "PBE0-D3(BJ)": 41.6, "r²SCAN-D4": 33.5, "LC-ωPBE-D3(BJ)": 49.8, "CCSD(T)": 46.9, "ωB97M-V in C-PCM": 40.8}, {"member": "Si(OH)₃–NHSiH₃", "note": "Associative.", "ωB97M-V": 64.8, "PBE0-D3(BJ)": 60.4, "r²SCAN-D4": 48.3, "LC-ωPBE-D3(BJ)": 68.7, "CCSD(T)": 68.8, "ωB97M-V in C-PCM": 61.1}, {"member": "Si(OH)₃–N(SiH₃)₂", "note": "Associative.", "ωB97M-V": 80.1, "PBE0-D3(BJ)": 80.5, "r²SCAN-D4": 68.7, "LC-ωPBE-D3(BJ)": 83.6, "CCSD(T)": 86.2, "ωB97M-V in C-PCM": 73.8}, {"member": "Si(OH)₃–NHSi(NH₂)₃", "note": "Associative.", "ωB97M-V": 72.2, "PBE0-D3(BJ)": 70.6, "r²SCAN-D4": 59.9, "LC-ωPBE-D3(BJ)": 75.2, "ωB97M-V in C-PCM": 70.1}, {"member": "Si(OH)₃–NHSi(OH)₃", "note": "Associative.", "ωB97M-V": 52.1, "PBE0-D3(BJ)": 45.3, "r²SCAN-D4": 36.9, "LC-ωPBE-D3(BJ)": 56.0, "ωB97M-V in C-PCM": 42.9}, {"member": "Si(OH)₃–NHSiF₃", "note": "Associative.", "ωB97M-V": 67.9, "PBE0-D3(BJ)": 70.0, "r²SCAN-D4": 67.8, "LC-ωPBE-D3(BJ)": 81.0, "ωB97M-V in C-PCM": 64.2}, {"member": "Si(OH)₃–NHSi(CH₃)₃", "note": "Associative.", "ωB97M-V": 68.5, "PBE0-D3(BJ)": 66.5, "r²SCAN-D4": 53.1, "LC-ωPBE-D3(BJ)": 73.3, "ωB97M-V in C-PCM": 67.1}, {"member": "Si(OH)₃–NHCH₃", "note": "Associative.", "ωB97M-V": 41.2, "PBE0-D3(BJ)": 45.2, "r²SCAN-D4": 35.3, "LC-ωPBE-D3(BJ)": 47.6, "CCSD(T)": 43.5, "ωB97M-V in C-PCM": 43.2}, {"member": "Si(OH)₃–N(CH₃)₂", "note": "Associative.", "ωB97M-V": 46.9, "PBE0-D3(BJ)": 54.4, "r²SCAN-D4": 38.4, "LC-ωPBE-D3(BJ)": 55.4, "CCSD(T)": 51.6, "ωB97M-V in C-PCM": 51.8}, {"member": "Si(OH)₃–N(CH₃)SiH₃", "note": "Associative.", "ωB97M-V": 61.6, "PBE0-D3(BJ)": 61.7, "r²SCAN-D4": 48.4, "LC-ωPBE-D3(BJ)": 66.4, "ωB97M-V in C-PCM": 56.6}, {"member": "Si(OH)₃–NHBH₂", "note": "Associative.", "ωB97M-V": 95.2, "PBE0-D3(BJ)": 92.5, "r²SCAN-D4": 84.0, "LC-ωPBE-D3(BJ)": 111.2, "CCSD(T)": 94.7, "ωB97M-V in C-PCM": 84.2}], "agreement": {"margin": 4.0, "all methods": {"on_each_member's_sign": {"agree": 11, "disagree": 0}, "on_each_pair's_order": {"agree": 41, "disagree": 2, "too_close_to_tell": 12}}, "PBE0-D3(BJ) against ωB97M-V": {"on_each_member's_sign": {"agree": 11, "disagree": 0}, "on_each_pair's_order": {"agree": 44, "disagree": 1, "too_close_to_tell": 10}, "mean_difference": -0.709, "mean_absolute_difference_as_percent_of_the_mean_size": 5.2, "mean_absolute_difference_in_changes_between_members_as_percent_of_their_mean_size": 25.5}, "r²SCAN-D4 against ωB97M-V": {"on_each_member's_sign": {"agree": 11, "disagree": 0}, "on_each_pair's_order": {"agree": 42, "disagree": 1, "too_close_to_tell": 12}, "mean_difference": -11.1, "mean_absolute_difference_as_percent_of_the_mean_size": 17.5, "mean_absolute_difference_in_changes_between_members_as_percent_of_their_mean_size": 27.8}, "LC-ωPBE-D3(BJ) against ωB97M-V": {"on_each_member's_sign": {"agree": 11, "disagree": 0}, "on_each_pair's_order": {"agree": 45, "disagree": 1, "too_close_to_tell": 9}, "mean_difference": 6.52, "mean_absolute_difference_as_percent_of_the_mean_size": 10.3, "mean_absolute_difference_in_changes_between_members_as_percent_of_their_mean_size": 23.7}, "ωB97M-V in C-PCM against ωB97M-V": {"on_each_member's_sign": {"agree": 11, "disagree": 0}, "on_each_pair's_order": {"agree": 44, "disagree": 1, "too_close_to_tell": 10}, "mean_difference": -3.7, "mean_absolute_difference_as_percent_of_the_mean_size": 7.8, "mean_absolute_difference_in_changes_between_members_as_percent_of_their_mean_size": 28.1}, "CCSD(T) against ωB97M-V": {"on_each_member's_sign": {"agree": 6, "disagree": 0}, "on_each_pair's_order": {"agree": 13, "disagree": 0, "too_close_to_tell": 2}, "mean_difference": 2.92, "mean_absolute_difference_as_percent_of_the_mean_size": 4.9, "mean_absolute_difference_in_changes_between_members_as_percent_of_their_mean_size": 11.8}}}, {"quantity": "the path's highest free energy above the separate reactants at 25 °C, in kJ/mol", "methods_and_checks": ["Each cluster is a free molecule, whose name gives the bond that breaks after a dash, or as atoms 1 and 2 of its SMILES, and one step's rate isn't a film's etch rate. The functionals' values are def2-TZVPD single points by PySCF 2.15.1, in SMD water unless another continuum is named, on B3LYP-D4's structures, which a learned potential proposed, and with B3LYP-D4's vibrations. Any CCSD(T) is Psi4 1.11's DLPNO, with MP2's correction to the basis limit and ωB97M-V's solvation. The separate reactants are the cluster alone, and the etchant with its waters, each at 1 mol/L but for water, which is pure. Every method's barrier is along the path whose top is the lowest found by ωB97M-V, though it may start from a minimum beside that path, and every method's highest free energy is on that same path, which needn't be the lowest by the other methods. These calculations missed their check against measurements. ωB97M-V's barriers are 13 kJ/mol (17%) off on average for molecules in water, and order 49 of 53 clearly different pairs rightly, but its differences are about as far off as the measured ones are large. Against films' etch rates it's 27 kJ/mol (30%) off for Si, Ge and their compounds, and 44 (54%) too low for metals' oxides. It orders only 24 of 35 clear pairs of films rightly, and wrongly makes nitride faster than silica in dilute HF, and Ge slower than Si in H₂O₂."], "members": [{"member": "Si(OH)₃–NH₂", "ωB97M-V": 46.0, "PBE0-D3(BJ)": 41.6, "r²SCAN-D4": 33.5, "LC-ωPBE-D3(BJ)": 49.8, "CCSD(T)": 46.9, "ωB97M-V in C-PCM": 40.8}, {"member": "Si(OH)₃–NHSiH₃", "ωB97M-V": 64.8, "PBE0-D3(BJ)": 60.4, "r²SCAN-D4": 48.3, "LC-ωPBE-D3(BJ)": 68.7, "CCSD(T)": 68.8, "ωB97M-V in C-PCM": 61.1}, {"member": "Si(OH)₃–N(SiH₃)₂", "ωB97M-V": 80.1, "PBE0-D3(BJ)": 80.5, "r²SCAN-D4": 68.7, "LC-ωPBE-D3(BJ)": 83.6, "CCSD(T)": 86.2, "ωB97M-V in C-PCM": 73.8}, {"member": "Si(OH)₃–NHSi(NH₂)₃", "ωB97M-V": 72.2, "PBE0-D3(BJ)": 70.6, "r²SCAN-D4": 59.9, "LC-ωPBE-D3(BJ)": 75.2, "ωB97M-V in C-PCM": 70.1}, {"member": "Si(OH)₃–NHSi(OH)₃", "ωB97M-V": 52.1, "PBE0-D3(BJ)": 45.3, "r²SCAN-D4": 32.4, "LC-ωPBE-D3(BJ)": 56.0, "ωB97M-V in C-PCM": 41.0}, {"member": "Si(OH)₃–NHSiF₃", "ωB97M-V": 67.9, "PBE0-D3(BJ)": 70.0, "r²SCAN-D4": 65.9, "LC-ωPBE-D3(BJ)": 81.0, "ωB97M-V in C-PCM": 63.3}, {"member": "Si(OH)₃–NHSi(CH₃)₃", "ωB97M-V": 68.5, "PBE0-D3(BJ)": 66.5, "r²SCAN-D4": 53.1, "LC-ωPBE-D3(BJ)": 73.3, "ωB97M-V in C-PCM": 67.1}, {"member": "Si(OH)₃–NHCH₃", "ωB97M-V": 41.2, "PBE0-D3(BJ)": 45.2, "r²SCAN-D4": 35.3, "LC-ωPBE-D3(BJ)": 47.6, "CCSD(T)": 43.5, "ωB97M-V in C-PCM": 43.2}, {"member": "Si(OH)₃–N(CH₃)₂", "ωB97M-V": 46.9, "PBE0-D3(BJ)": 54.4, "r²SCAN-D4": 38.4, "LC-ωPBE-D3(BJ)": 55.4, "CCSD(T)": 51.6, "ωB97M-V in C-PCM": 51.8}, {"member": "Si(OH)₃–N(CH₃)SiH₃", "ωB97M-V": 61.6, "PBE0-D3(BJ)": 61.7, "r²SCAN-D4": 48.4, "LC-ωPBE-D3(BJ)": 66.4, "ωB97M-V in C-PCM": 56.6}, {"member": "Si(OH)₃–NHBH₂", "ωB97M-V": 95.2, "PBE0-D3(BJ)": 92.5, "r²SCAN-D4": 84.0, "LC-ωPBE-D3(BJ)": 111.2, "CCSD(T)": 94.7, "ωB97M-V in C-PCM": 84.2}], "agreement": {"margin": 4.0, "all methods": {"on_each_member's_sign": {"agree": 11, "disagree": 0}, "on_each_pair's_order": {"agree": 41, "disagree": 2, "too_close_to_tell": 12}}, "PBE0-D3(BJ) against ωB97M-V": {"on_each_member's_sign": {"agree": 11, "disagree": 0}, "on_each_pair's_order": {"agree": 44, "disagree": 1, "too_close_to_tell": 10}, "mean_difference": -0.709, "mean_absolute_difference_as_percent_of_the_mean_size": 5.2, "mean_absolute_difference_in_changes_between_members_as_percent_of_their_mean_size": 25.5}, "r²SCAN-D4 against ωB97M-V": {"on_each_member's_sign": {"agree": 11, "disagree": 0}, "on_each_pair's_order": {"agree": 42, "disagree": 2, "too_close_to_tell": 11}, "mean_difference": -11.7, "mean_absolute_difference_as_percent_of_the_mean_size": 18.5, "mean_absolute_difference_in_changes_between_members_as_percent_of_their_mean_size": 30.1}, "LC-ωPBE-D3(BJ) against ωB97M-V": {"on_each_member's_sign": {"agree": 11, "disagree": 0}, "on_each_pair's_order": {"agree": 45, "disagree": 1, "too_close_to_tell": 9}, "mean_difference": 6.52, "mean_absolute_difference_as_percent_of_the_mean_size": 10.3, "mean_absolute_difference_in_changes_between_members_as_percent_of_their_mean_size": 23.7}, "ωB97M-V in C-PCM against ωB97M-V": {"on_each_member's_sign": {"agree": 11, "disagree": 0}, "on_each_pair's_order": {"agree": 44, "disagree": 1, "too_close_to_tell": 10}, "mean_difference": -3.95, "mean_absolute_difference_as_percent_of_the_mean_size": 8.2, "mean_absolute_difference_in_changes_between_members_as_percent_of_their_mean_size": 29.6}, "CCSD(T) against ωB97M-V": {"on_each_member's_sign": {"agree": 6, "disagree": 0}, "on_each_pair's_order": {"agree": 13, "disagree": 0, "too_close_to_tell": 2}, "mean_difference": 2.92, "mean_absolute_difference_as_percent_of_the_mean_size": 4.9, "mean_absolute_difference_in_changes_between_members_as_percent_of_their_mean_size": 11.8}}}]}